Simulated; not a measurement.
{"formula": "Lu3Y13O24", "space_group": "P1", "property": "orbital make-up of the electronic states", "method": {"name": "r²SCAN, with Löwdin's projections of the states", "program": "our DFT code", "known_error": "In our tests on 61 crystals, our DFT code and VASP agreed within 0.05 eV on a centre and 1 point on a share nine times in ten, but another choice of orbitals often changes a share by 10 to 60% of itself, and typically moves a centre by 0.1 eV, or by 0.3 for an early metal's d and 0.7 for a metal's p."}, "notes": ["Our DFT code projects the states on free atoms' orbitals, made orthogonal by Löwdin's method, and our own script averages over energy, so counts and shares are approximate.", "A shell's centre is the mean energy of the middle 80% of its filled states, over all its element's atoms, and its marks are the means around their 10% and 90% points. Its count includes its share of the bonds, so a formally empty shell has one too.", "What a shell has below the lowest energy that is counted, as in the 2s bands of N, O and F, is left out, so its count can be short.", "Energies are from the valence-band top, and states are counted down to −12 eV. A shell may have gaps between its marks, so its centre is a mean and needn't be a level. Weight in a distant band can pull a mark far out, and the centre too.", "The shares of the highest filled and the lowest empty state are means over any states that are degenerate with them. Those within 0.3 eV can differ, since a flatter band nearby can outweigh that state.", "The d shells of Lu and Y are wide enough to take in part of the neighbours' states, so their weight in the filled states can be too high.", "r²SCAN puts Lu's filled 4f levels too high, so their centre is too shallow, and their share of the highest filled states can be too high.", "These states are calculated without spin–orbit coupling, which would split Lu 4f.", "The remaining notes are on the crystal's structure and ground state.", "The gap in r²SCAN is typically 20 to 30% too narrow, by our tests."], "caution": "Some of these results are doubtful; see the notes after them.", "values": {"filled_shells": {"Lu 5d": {"electrons_per_atom": 1.2, "centre_eV": -2.11, "lower_mark_eV": -2.9, "upper_mark_eV": -1.0}, "Lu 4f": {"electrons_per_atom": 14.0, "centre_eV": -1.39, "lower_mark_eV": -1.9, "upper_mark_eV": -0.7}, "Y 4d": {"electrons_per_atom": 1.2, "centre_eV": -2.08, "lower_mark_eV": -2.9, "upper_mark_eV": -0.9}, "O 2p": {"electrons_per_atom": 4.9, "centre_eV": -1.54, "lower_mark_eV": -2.7, "upper_mark_eV": -0.4}}, "shares_within_0.3_eV_of_the_valence_band_top_percent": {"O 2p": 81, "Lu 4f": 14, "Y 4d": 2, "the rest": 3}, "shares_within_0.3_eV_of_the_conduction_band_bottom_percent": {"Y 4d": 22, "O 2p": 9, "Lu 5d": 5, "the rest": 64}, "shares_of_the_highest_filled_state_percent": {"O 2p": 82, "Lu 4f": 15, "Y 4d": 1, "the rest": 2}, "shares_of_the_lowest_empty_state_percent": {"Y 4d": 18, "O 2p": 6, "Lu 5d": 5, "the rest": 71}}, "structure": {"cell": {"a": 9.138, "b": 9.146, "c": 9.151, "alpha": 109.48, "beta": 109.45, "gamma": 109.39}, "sites": [["Lu", "1a", 0, 0, 0], ["Lu", "1a", 0.2162, 0.7524, 0.9674], ["Lu", "1a", 0.4993, 0.0006, 0.4986], ["Y", "1a", 0.034, 0.7849, 0.2489], ["Y", "1a", 0.2487, 0.0323, 0.7827], ["Y", "1a", 0.2493, 0.5347, 0.2819], ["Y", "1a", 0.2829, 0.25, 0.5318], ["Y", "1a", 0.4667, 0.7191, 0.7503], ["Y", "1a", 0.4977, 0.5006, 1], ["Y", "1a", 0.5308, 0.2813, 0.2499], ["Y", "1a", 0.7158, 0.7511, 0.4684], ["Y", "1a", 0.7488, 0.9673, 0.2167], ["Y", "1a", 0.7504, 0.4681, 0.7186], ["Y", "1a", 0.782, 0.2488, 0.0321], ["Y", "1a", 0.9657, 0.217, 0.7507], ["Y", "1a", 0.9999, 0.5011, 0.5013], ["O", "1a", 0.0143, 0.4729, 0.7453], ["O", "1a", 0.0328, 0.0441, 0.2682], ["O", "1a", 0.043, 0.2684, 0.0329], ["O", "1a", 0.2273, 0.2705, 0.759], ["O", "1a", 0.2287, 0.4592, 0.4893], ["O", "1a", 0.2372, 0.7711, 0.7308], ["O", "1a", 0.2637, 0.9887, 0.5319], ["O", "1a", 0.2674, 0.0299, 0.0428], ["O", "1a", 0.2748, 0.7661, 0.2277], ["O", "1a", 0.457, 0.49, 0.2292], ["O", "1a", 0.4644, 0.7407, 0.0108], ["O", "1a", 0.4899, 0.2258, 0.4579], ["O", "1a", 0.5082, 0.7764, 0.5423], ["O", "1a", 0.5301, 0.2606, 0.9893], ["O", "1a", 0.5421, 0.5119, 0.7725], ["O", "1a", 0.724, 0.2352, 0.7681], ["O", "1a", 0.7319, 0.9669, 0.957], ["O", "1a", 0.7358, 0.0117, 0.4679], ["O", "1a", 0.7612, 0.23, 0.272], ["O", "1a", 0.7702, 0.5421, 0.5111], ["O", "1a", 0.7705, 0.7296, 0.2394], ["O", "1a", 0.9587, 0.733, 0.967], ["O", "1a", 0.966, 0.957, 0.732], ["O", "1a", 0.9886, 0.5326, 0.2598]], "relaxed_in": "r²SCAN", "starting_structure": "a guess, made by putting other elements into another crystal's structure, and relaxing or resizing it with learned potentials"}, "ground_state": {"method": "r²SCAN", "program": "our DFT code", "energy_above_hull_meV_per_atom": 2, "magnetic_order": "none"}, "notes_on_the_results": {"notes": ["The rest of the states lies in shells that aren't named, such as most elements' outer s, or in no orbital, as between the atoms. At the conduction-band bottom it is so large that the named shells are a poor description. Most metals' empty p shells aren't projected on, so their neighbours' counts and shares take in part of that weight."]}, "run_times": {"this_property": ["Our DFT code, r²SCAN single point with density of states (40 atoms, 4×4×4 k-mesh, 8×8×8 k-mesh for the density of states): 19 min on 16 vCPUs (AMD EPYC)."]}}